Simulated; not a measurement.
{"formula": "Fr2RbRuF6", "space_group": "Fm-3m", "property": "magnetic ground state among collinear orders", "method": {"name": "r²SCAN", "program": "dft", "known_error": "On insulators without a U in our tests, it told rightly whether a magnet has a net moment or is an antiferromagnet in 124 of 135, missed measured ordered moments by 0.4 μB on average, and gave an order to 9 of 22 that really have none."}, "notes": ["The moments are spins alone, and a site's is that within a sphere whose radius is about 0.4 of its atom's shortest bond. That holds only a third to three quarters of a 4d or 5d ion's spin.", "The values with spin–orbit coupling rest on a further run, with no atom moved and the spins started along c. All the others leave it out.", "Nearly all the compounds of Fr from which the hull is built are copies of like elements' compounds, so a missing competing phase is likelier than usual.", "The magnetic orders were compared without spin–orbit coupling, which is strong on Ru, and can change which is lowest."], "caution": "Some of these results are doubtful; see the notes after them.", "structure": {"cell": {"a": 9.363}, "sites": [["Fr", "8c", 0.25, 0.25, 0.25], ["Rb", "4a", 0, 0, 0], ["Ru", "4b", 0.5, 0.5, 0.5], ["F", "24e", 0.2856, 0, 0]], "relaxed_in": "r²SCAN", "starting_structure": "a guess, made by putting other elements into another crystal's structure, with its cell estimated from like compounds, by learned potentials and a fit to DFT's volumes"}, "values": {"magnetic_order": "ferromagnetic", "kind_of_order_is_decided_in_this_method": false, "net_moment_μB_per_formula_unit": 1.0, "magnetisation_T": 0.057, "site_moments_μB": {"Ru": 0.64, "F": [0.03, -0.01]}, "with_spin_orbit": {"sizes_of_spin_moments_μB": {"Ru": 0.64}, "net_spin_moment_μB_per_formula_unit": 0.99}, "without_it_on_the_same_k_points": {"sizes_of_spin_moments_μB": {"Ru": 0.64}, "net_spin_moment_μB_per_formula_unit": 1.0}, "list_of_orders_from_another_structure_or_filling": [{"order": "spins opposed in all of the Ru–Ru pairs at 6.59 Å and half at 6.64 Å", "energy_meV_per_magnetic_atom": -0.1}, {"order": "spins opposed in half of the Ru–Ru pairs at 6.59 Å and half at 6.64 Å", "energy_meV_per_magnetic_atom": 0.0}, {"order": "spins opposed in none of the Ru–Ru pairs at 6.59 Å and all at 6.64 Å", "energy_meV_per_magnetic_atom": 0.0}, {"order": "parallel spins", "energy_meV_per_magnetic_atom": 0}]}, "ground_state": {"method": "r²SCAN", "program": "dft", "energy_above_hull_meV_per_atom": 0}, "notes_on_the_results": {"notes": ["By their coarse meshes of k-points, the list's energies can be several meV off.", "The runs in the list of orders had another structure, spin state or filling of the orbitals than the ground state, so their energies don't measure the coupling of its spins.", "The lowest orders that were compared lie within 1 meV per magnetic atom of each other, so in this method the crystal would order only below about 10 K, if at all, unless other pairs of spins couple more strongly.", "The magnetic order is undecided, since the lowest states are too close to rank with confidence. One of them has opposed spins and no net moment, and the values are for another.", "No state is clearly lower than this one, of those found from 12 collinear starts. The list's distances and energies, per Ru, are from rougher runs with fewer k-points, on one structure close to the final one. With the two compared states relaxed and with the full k-points, the best other state lies 0.2 meV per Ru lower. That is so slight that parallel spins are shown by convention. In the rougher runs, an opposed order at −0.1 meV per Ru has a gap in r²SCAN that is 0.06 eV wider than parallel spins'.", "Parallel spins gain 266 meV per Ru on leaving the crystal's symmetry, under which the electrons share a degenerate level's orbitals equally. That comes from filling some of those orbitals rather than others, together with the distortion, and mostly from the filling if the atoms hardly move.", "A distortion to a lower symmetry strains the crystal by up to 0.9% and shifts atoms by up to 0.03 Å, which is averaged out in the structure that is given. Before that averaging, Ru has 6 F (4 at 1.99 and 2 at 2.05 Å).", "Without a U, the gap in r²SCAN of a compound with moments on an open d shell can be several times too narrow."]}}